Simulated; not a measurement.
{"reaction": "W(CO)5 + SiH2Cl2 → WH(SiHCl2)(CO)5", "what": "Oxidative addition in the gas: the metal inserts into the Si–H bond of SiH2Cl2.", "about": "One reaction of two uncharged molecules in the gas. The first is a precursor for atomic layer or chemical vapour deposition, a fragment of one or the product of its earlier exchanges, and the other a co-reactant, etchant, by-product or radical that it may meet. Such reactions run where doses overlap, and are only analogues of those on a surface. The reaction was listed by rule, so the same pair may react faster in another way, and its molecules may never have been made. Each is taken as a monomer, though some, such as BH3 and many of Al's, dimerise. Formulas show which atoms are joined, and no multiple bonds.", "method": {"program": "PySCF 2.15.1, in Gaussian basis sets with density fitting. Elements beyond Kr have scalar-relativistic core potentials, and lighter ones no relativity.", "search": "The learned potential OrbMol-v2 searched each molecule's shapes, conformers and spins. It sought the path from random guesses with the bonds half made, and by drawing the free molecules together, and followed each saddle down on both sides. Isomers of one complex are taken to interconvert freely.", "structures": "The lowest few forms of each molecule and the lowest path's saddles were relaxed in ωB97X-D3(BJ), in def2-TZVP with def2-SVP on C and H. So were that path's intermediates, and the reactants' complex and the deepest one where the potential binds them by over 34 kJ/mol, in one whole spin. That functional also gave the harmonic vibrations (by finite differences), the dipoles, the Mayer bond orders and the Hirshfeld charges, whose free atoms are spherical, spin-restricted Hartree–Fock ones.", "energies": "Single points on those structures in def2-TZVPD, with no counterpoise correction. ωB97M-V is the main method, and each molecule has the spin that is lowest in it. Open shells are unrestricted, and so is a singlet saddle, pair's complex or molecule with a partly filled d shell, where ωB97X-D3(BJ) finds that lower. Those states were tested for stability only in that functional, from which the others start. The d⁰ molecules of Cr, Ru and Os were tested too, unless a doubt says otherwise, but are taken as open shells only where all four functionals prefer that by 8 kJ/mol or more, since exact exchange favours it. Other singlet molecules are restricted and untested. r²SCAN has no exact exchange, and usually puts barriers too low. Spin–orbit coupling is left out, but for the levels of free O, OH and halogen atoms, which are from separate first-order PBE0 runs in our DFT code.", "thermal_terms": "Ideal gases at 1 bar, of rigid rotors with unscaled harmonic vibrations, each in one conformer. The entropy of modes under about 100 cm⁻¹ is damped by Grimme's formula. All the methods share these terms.", "rates": "Transition-state theory from the free reactants over each saddle, with Eckart's tunnelling. That is in series with their meeting, as hard spheres 5 Å across, and with the products' parting, by detailed balance with such a meeting (or for a single product, with its falling apart at kT/h). They're forward rates, in the limit of high pressure, with any complex in a steady state. An error of 10 kJ/mol changes one eightfold at 300 °C. The shared entropies' error can be tenfold too, and isn't in the spread."}, "known_errors": ["Against measurements on small molecules, ωB97M-V missed three of our five marks. Its reaction enthalpies are off by 7 kJ/mol on average (8%) in 27 cases with no transition metal, which passed, and by 20 (24%) in 14 with one, which missed. Its 16 rates of abstraction are off threefold on average, which passed. Its 12 other rates are off twentyfold, and their changes between like cases by 106%, which missed. The worst are its only two of transition metals: Ti(NMe2)4 with NH3 is ten million times too slow, for no known reason, and Fe(CO)4 with H2, which changes spin, 20,000 times too fast. Its 20 activation energies are off by 7 kJ/mol (42%), which missed. In that order CCSD(T), which lacks that Ti case, is off by 6%, 16%, elevenfold, eightfold and 21%. Four more cases have no calculated rate. Nearly all the rates are of silanes and germanes, and none is of Mo, W, Ru, Rh or Ir, nor of an exchange between centres, a silylation, an addition to an oxo or a transfer of O.", "In 47 random cases with a rate, most of them small, a separate search from other random starts gave one over ten times higher in 1 (2%), by 300,000 times, and over ten times lower in 2.", "DFT refines only the potential's lowest saddle for a stage, unless that fails. "], "molecules": {"W(CO)5": {"spin": "singlet", "charges_e": ["W +0.13"], "dipole_D": 3.02, "symmetry_number": 4}, "SiH2Cl2": {"spin": "singlet", "reacting_bonds": ["Si–H 1.47 Å, order 0.94"], "charges_e": ["Si +0.35"], "dipole_D": 1.23, "symmetry_number": 2}, "WH(SiHCl2)(CO)5": {"spin": "singlet", "reacting_bonds": ["W–Si 2.55 Å, order 0.61", "W–H 1.78 Å, order 0.47"], "charges_e": ["W -0.01"], "dipole_D": 2.88, "symmetry_number": 1}}, "the_parted_bond_in_the_product": "Si–H 1.70 Å, order 0.43", "reaction_enthalpy_at_298_K_kJ_mol": {"ωB97M-V": -104.2, "PW6B95-D3(BJ)": -92.5, "PBE0-D3(BJ)": -98.5, "r²SCAN-D4": -85.2, "range": "19.0 kJ/mol, 20% of their mean size", "signs": "agree"}, "of_which_zero_point_kJ_mol": 3.1, "reaction_entropy_at_298_K_J_mol_K": -166.5, "ωB97M-V_reaction_free_energy_at_1_bar_kJ_mol": {"100 °C": -41.1, "200 °C": -23.2, "300 °C": -5.4, "400 °C": 12.4}, "paths": [{"whole_spin": "singlet", "tries": 128, "path": "The lowest found. A lower one may exist.", "stages": [{"imaginary_mode_cm-1": "181i", "enthalpy_over_the_free_reactants_at_298_K_kJ_mol": {"ωB97M-V": -25.4, "PW6B95-D3(BJ)": -28.8, "PBE0-D3(BJ)": -26.8, "r²SCAN-D4": -23.4, "range": "5.4 kJ/mol, 21% of their mean size", "signs": "agree"}, "of_which_zero_point_kJ_mol": 2.0, "entropy_at_298_K_J_mol_K": -164.7, "parting": ["Si–H 1.48 Å, order 0.89"], "forming": ["W–Si 3.40 Å, order 0.05", "W–H 2.59 Å, order 0.04"], "charge_on_the_first_reactants_atoms_e": -0.13, "structure_Å": "W 0.00 0.00 0.00; C -0.63 1.70 -0.98; O -0.96 2.62 -1.58; C -1.77 -0.94 -0.48; O -2.72 -1.48 -0.81; C 0.71 -0.66 -1.69; O 1.13 -1.05 -2.69; C 1.82 0.90 0.37; O 2.85 1.36 0.53; C 0.66 -1.73 0.92; O 1.03 -2.70 1.39; Cl 0.06 0.61 3.18; Si -1.93 0.66 2.72; H -1.98 1.07 1.30; H -2.61 1.61 3.61; Cl -2.73 -1.19 2.93"}], "lowest_complexes_found": [{"what": "the reactants' complex", "enthalpy_over_the_free_reactants_at_298_K_kJ_mol": {"ωB97M-V": -68.9, "PW6B95-D3(BJ)": -69.7, "PBE0-D3(BJ)": -69.0, "r²SCAN-D4": -64.9, "range": "4.8 kJ/mol, 7% of their mean size", "signs": "agree"}, "entropy_at_298_K_J_mol_K": -158.8, "parting": ["Si–H 1.47 Å, order 0.95"], "forming": ["W–Si 3.70 Å, order 0.00", "W–H 3.75 Å, order 0.00"], "other_bonds_between_the_two": ["W–Cl 2.64 Å, order 0.28"], "charge_on_the_first_reactants_atoms_e": -0.21}]}], "rates": {"°C": [100, 200, 300, 400], "log10_rate_constant_cm3_per_molecule_and_s": {"ωB97M-V": [-11.6, -12.3, -12.8, -13.1], "PW6B95-D3(BJ)": [-11.2, -12.0, -12.5, -12.8], "PBE0-D3(BJ)": [-11.4, -12.2, -12.6, -13.0], "r²SCAN-D4": [-11.9, -12.5, -13.0, -13.2], "range": [0.7, 0.5, 0.5, 0.4]}, "ωB97M-V_log10_chance_per_collision": [-2.0, -2.8, -3.3, -3.6], "ωB97M-V_limited_at_300_°C_by": "a saddle", "ωB97M-V_tunnelling_factor_at_the_highest_saddle": [1.0, 1.0, 1.0, 1.0]}, "doubts": ["A single product has to lose its energy in collisions, so at a reactor's low pressure the rate can be far lower, or the product may fall apart in another way.", "Some of these results are doubtful; see the notes after them."], "notes_on_the_results": {"doubts": ["Its highest saddle lies below the free reactants in electronic energy, where transition-state theory overstates the rate. No barrier was sought on the way into the complex before it.", "In the product the parted bond is only 0.23 Å longer than it was, so some of it remains, as a bridge or as in a σ complex."]}, "run_times": ["search over shapes, conformers and spins, with the learned potential OrbMol-v2, 3 runs (5 to 16 atoms): 13 to 99 s each on 4 vCPUs (AMD EPYC, Intel Xeon).", "ωB97X-D3(BJ) relaxations and vibrations, and single points in four functionals, in PySCF (11 atoms): 1,196 s on 8 vCPUs (AMD EPYC).", "ωB97X-D3(BJ) relaxations and vibrations, and single points in four functionals, in PySCF (5 atoms): 66 s on 4 vCPUs (AMD EPYC).", "ωB97X-D3(BJ) relaxations and vibrations, and single points in four functionals, in PySCF (16 atoms): 4,506 s on 16 vCPUs (AMD EPYC).", "search for a reaction's path, with the learned potential OrbMol-v2, 2 runs (16 atoms): 428 to 538 s each on 16 vCPUs (AMD EPYC).", "ωB97X-D3(BJ) saddle search and vibrations, and single points in four functionals, in PySCF (16 atoms): 3,413 s on 16 vCPUs (AMD EPYC).", "ωB97X-D3(BJ) relaxation of a complex, its vibrations, and single points in four functionals, in PySCF (16 atoms): 3,034 s on 16 vCPUs (AMD EPYC)."]}